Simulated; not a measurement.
{"property": "binding of a point defect to a dislocation", "host": "W", "host_structure": "bcc", "dislocation": "1/2⟨111⟩ 71° mixed dislocation", "burgers_vector": "1/2⟨111⟩, 2.73 Å long", "line": "⟨111⟩", "glide_plane": "{110}", "defect": "Zr in place of W", "series": ["Substitutes for W, and its vacancy, at the 1/2⟨111⟩ 71° mixed dislocation in W, by defect", "Zr in place of W at the dislocations of W, by dislocation", "Substitutional Zr at the 1/2⟨111⟩ 71° mixed dislocation in bcc elements, by host"], "definition": "The defect's energy in the perfect crystal less that at its best place found at the core, each over the same cell without it, so that a positive value means attraction. The defect is defined by the atoms added and removed, and may take any shape.", "cell": "A periodic cell of 609 atoms, 8.2 Å long along the line, has two straight dislocations of opposite sign. Each lies 22 Å from the nearest other, and the cell was strained to cancel its mean normal stresses across the line, which leaves shear stresses of up to 0.9 GPa. One dislocation takes the defect.", "method": "Plane-wave PAW DFT in our DFT code, at 0 K, with no vibrations or spin–orbit coupling. Every run has a cutoff of 330 eV (the middle of its fade, and below the program's default for many elements), with our DFT code's larger frozen core for W, and Gaussian smearing of 0.25 eV. PBEsol relaxed the structures, at its own lattice. The values in r²SCAN and RPBE are single points on those, scaled to each one's own volume. Each supercell's energy follows our DFT code's search for lower electronic states, magnetic ones included. The reference is a perfect supercell of 216 atoms with the same length along the line. Forces are under 0.02 eV/Å, with the atoms over 11 Å across the line from the defect held, on a 1×1×2 k-mesh that is shifted by a quarter step. Half-shifted meshes of 2×2×8 and 3×3×8 in the two cells, run from the same moments with no new search, change PBEsol's binding by +0.05 eV, which is added to each method's value. They also decide between places within 0.08 eV.", "search": "At the core the learned potential PET-MAD made 31 relaxations, from unlike sites and from random leaps. DFT relaxed 5 structures: the lowest of those and some sites picked for their strain or bonding. The perfect crystal was searched likewise, with 1 in DFT.", "known_errors": "This kind of calculation narrowly missed its check against measurements. r²SCAN gave 9 of 13 bindings within a factor of 1.5 (median error 18%), while H in Al, N in Fe, O in Ta and Ag in Al were 36 to 70% too weak. Differences between like cases had 13 of 16 signs right, but a median error of 53%, where 50% was allowed. That covers only the hosts Al, Fe, Ni, Cu, Ag, Ta and W. In a test with embedded-atom potentials, this cell bound a vacancy 9% more strongly in W and 9% more strongly in Fe than a cell over twice as wide. In 5 DFT repeats, a line at least half as long again changed the binding by 0.015 eV (3%) on average. In 11 random cases, a search twice as wide and from another seed changed none by over 0.03 eV (3%). On nine bindings in Al, Cu, Mo and W, eight of them in smaller cells, r²SCAN in VASP differed by 0.012 eV (2%) on average, and by at most 0.035 eV (9%). On 27 in Al, Nb and Ta it differed by 0.029 eV (4%) on average, and most for Fe, whose moments differed too: by 0.12 eV (14%) in Ta, and by 0.23 eV in Nb, where our DFT code found no binding. In 58 tests of r²SCAN, PBEsol and RPBE on small cells, these settings gave forces within 0.5% of those at 600 eV with the default cores.", "binding_energy_eV": {"PBEsol": 0.86, "r²SCAN": 0.97, "RPBE": 0.86}, "agreement": "All find attraction. They span 0.11 eV, or 12% of their mean size.", "by_place": {"about": "PBEsol's binding at each unlike place that it relaxed, on the relaxations' mesh, plus the finer meshes' change of the best place's binding. So the other rows can be 0.1 eV off.", "columns": ["x from the core's middle (Å)", "y", "the clean site's volume (% over the crystal's)", "nearest atoms", "binding (eV)"], "rows": [[-1.4, 1.9, 13.0, "12 W at 2.76–3.39 Å", 0.86], [0.0, 3.9, 9.2, "14 W at 2.79–3.33 Å", 0.71], [-16.2, 0.2, -0.1, "14 W at 2.76–3.17 Å", 0.03, "between the dislocations"], [0.0, -2.7, -5.1, "14 W at 2.64–3.13 Å", -0.38], [1.1, -0.4, -2.9, "10 W at 2.51–3.10 Å", -0.58]]}, "structures_in_PBEsol": {"about": "Of the main states. Atoms are given in Å from the guest, with z along the line, and at the core y normal to {110}. The crystal's nearest neighbours are 2.73 Å apart. A Löwdin charge depends on its basis, and suits only a comparison of the two places.", "clean_core": {"atoms_unlike_the_crystal's_by_common_neighbour_analysis_in_2.73_ang_of_line": {"other": 4}}, "at_the_core": {"ang_from_the_core's_middle": 2.4, "side": "away from the extra half-plane (stretched)", "clean_site's_Voronoi_volume_percent_over_the_crystal's": 13.0, "nearest_atoms": "12 W at 2.76–3.39 Å", "ang_off_its_site": 0.16, "host_atoms_that_moved_over_0.3_bonds": 0, "Lowdin_charge_e": 0.0, "moment_added_to_the_cell_muB": 0.0, "atoms": ["Zr 0.00 0.00 0.00", "W 0.29 -2.44 -1.25", "W -0.14 0.04 2.78", "W 1.54 2.20 -0.79", "W -1.35 2.27 0.95", "W -0.15 0.01 -2.81", "W 0.26 -2.42 1.53", "W -2.94 0.14 -1.00", "W -2.10 -2.20 0.68", "W -1.34 2.23 -1.80", "W 1.50 2.15 1.98", "W 3.14 0.07 1.22", "W -2.91 0.15 1.73", "W 3.13 0.07 -1.52", "W 2.59 -2.32 -0.33", "W -2.09 -2.19 -2.05"]}, "in_the_perfect_crystal": {"nearest_atoms": "14 W at 2.77–3.17 Å", "ang_off_its_site": 0.0, "host_atoms_that_moved_over_0.3_bonds": 0, "Lowdin_charge_e": -0.08, "moment_added_to_the_cell_muB": 0.0, "atoms": ["Zr 0.00 0.00 0.00", "W -2.61 0.00 -0.92", "W 0.00 0.00 2.77", "W 2.61 0.00 0.92", "W 0.00 0.00 -2.77", "W -1.31 2.26 0.92", "W -1.31 -2.26 0.92", "W 1.31 -2.26 -0.92", "W 1.31 2.26 -0.92", "W 1.30 2.24 1.83", "W -2.59 0.00 1.83", "W -1.29 2.24 -1.83", "W -1.29 -2.24 -1.83", "W 2.59 0.00 -1.83", "W 1.29 -2.24 1.83"]}}, "run_times": ["PBEsol relaxation of the host alone in the dipole's cell, with a search for lower electronic states, in our DFT code (609 atoms): 134 s on one H200.", "a search of a defect's sites and shapes, with the learned potential PET-MAD, 2 runs (216 to 609 atoms): 66 to 140 s each on 16 vCPUs (AMD EPYC).", "PBEsol relaxation of the defect in the dipole's cell, with a search for lower electronic states, in our DFT code, 5 runs (609 atoms): 122 to 138 s each on one H100.", "PBEsol single point of the host alone in the dipole's cell, on a finer mesh, in our DFT code (609 atoms): 82 s on one H100.", "PBEsol single point of the defect in the dipole's cell, on a finer mesh, in our DFT code (609 atoms): 89 s on one H100.", "r²SCAN single point of the defect in the dipole's cell, with a search for lower electronic states, in our DFT code (609 atoms): 201 s on one H100.", "r²SCAN single point of the host alone in the dipole's cell, with a search for lower electronic states, in our DFT code (609 atoms): 190 s on one H200.", "RPBE single point of the defect in the dipole's cell, with a search for lower electronic states, in our DFT code (609 atoms): 117 s on one H100.", "RPBE single point of the host alone in the dipole's cell, with a search for lower electronic states, in our DFT code (609 atoms): 99 s on one H100.", "PBEsol relaxation of the host alone in the perfect supercell, with a search for lower electronic states, in our DFT code (216 atoms): 1,036 s on 8 vCPUs (AMD EPYC).", "PBEsol relaxation of the defect in the perfect supercell, with a search for lower electronic states, in our DFT code (216 atoms): 937 s on 8 vCPUs (AMD EPYC).", "PBEsol single point of the host alone in the perfect supercell, on a finer mesh, in our DFT code (216 atoms): 25 s on one H200.", "PBEsol single point of the defect in the perfect supercell, on a finer mesh, in our DFT code (216 atoms): 24 s on one H100.", "r²SCAN single point of the defect in the perfect supercell, with a search for lower electronic states, in our DFT code (216 atoms): 1,762 s on 8 vCPUs (AMD EPYC).", "r²SCAN single point of the host alone in the perfect supercell, with a search for lower electronic states, in our DFT code (216 atoms): 1,299 s on 8 vCPUs (AMD EPYC).", "RPBE single point of the defect in the perfect supercell, with a search for lower electronic states, in our DFT code (216 atoms): 1,074 s on 8 vCPUs (AMD EPYC).", "RPBE single point of the host alone in the perfect supercell, with a search for lower electronic states, in our DFT code (216 atoms): 767 s on 8 vCPUs (AMD EPYC)."]}